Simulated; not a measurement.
{"property": "nucleation of a metal on a surface: a small cluster, flat against heaped", "metal": "Zn", "atoms": 3, "substrate": "bare TaC(100)", "series": ["Zn clusters on bare TaC(100), by the number of atoms", "Clusters of 3 atoms on bare TaC(100), by the metal", "Clusters of 3 Zn atoms, by the substrate"], "slab": "The slab was cut from the bulk crystal, with 4 atomic layers. The lowest 2 are held at the bulk's places. Its cell has 104 atoms. ", "method": "Plane-wave PAW DFT, with a dipole correction, a 3×3 k-mesh and 0.15 eV of Gaussian smearing, from which the energies are extrapolated to none. r²SCAN+rVV10 (cutoff 450 eV) chose the structures. RPBE (420 eV) and PBEsol (420 eV) relaxed those again wherever they give a value, with no wider search. All are on r²SCAN+rVV10's lattice. In the DFT code each final energy had a search for lower electronic states with collinear spins, which doesn't try every magnetic order. There is no spin–orbit, zero-point or thermal term, and no vibrations were calculated. The free atom is in each method's lowest state, which needn't be the real atom's.", "search": "The learned potentials PET-MAD-S v1.6.0 and PET-OMat-S v1.0.0 (with D3) and a third one relaxed 390 random, grown and altered starts, and any that split or came within 4.3 Å of its periodic image was dropped. r²SCAN+rVV10 at 450 eV on a 2×2 k-mesh shifted off Γ began to relax 9 of their low structures, and went on with 2, of which 1 had the full settings. A potential also chose some of the relaxations' steps, but every structure here ends on DFT's own forces (at most 0.06 eV/Å, or 0.08 in the other relaxed methods).", "definitions": "A cluster is heaped if an atom sits on top of others, or stands over 1.2 Å above one and clearly further from the slab, so an upright one counts. Any other is called flat, and can be tilted, puckered or even three-dimensional. Either may be a saddle. One under which a bond of the slab has parted counts apart, as reacted. Reactions, alloying and defects weren't searched for. But for their difference, the energies are of the lower of flat and heaped, and a positive binding is a gain.", "known_errors": "This method missed our own marks against measurements. In r²SCAN+rVV10, dimers' binding on metals had a median error of 47% (0.09 eV; always guessing the measured median gives 34%), too strong in 6 of 14, with the right sign in 10 of 11 changes over 0.1 eV. Lone atoms' binding, nearly all on metals, had a median error of 26% (0.53 eV; always guessing the measured median gives 15%), too strong in 21 of 26, with the right sign in 48 of 62 changes over 0.1 eV. Whether the flat cluster of six is the lower gave the observed wetting in 50 of 59 pairs, and wrongly said 'wets' in 9 and 'does not wet' in 0, while guessing that metals alone are wetted gets 50. No nitride, silica or passivated face was among these. A search of twice the effort from another seed, on 25 random pairs of this sort, ended over 0.1 eV lower for 8 of 129 structures and as much higher for 1 (by at most 1.2 eV, or 11% of that one's binding against free atoms). It found 6 forms that the first hadn't, and missed 3. With a denser mesh (and a metal one layer thicker) or a wider sheet, the binding per atom of 12 clusters of four against free atoms moved by at most 0.09 eV (2%). Heaped less flat moved by at most 0.11 eV (10% of its mean size), but for one case whose new search missed the lowest heap, by 2.0 eV.", "energies_eV": {"binding per atom, against lone adatoms": {"r²SCAN+rVV10": 0.49, "RPBE": 0.21, "PBEsol": 0.46}, "binding of the last atom, against a lone adatom": {"r²SCAN+rVV10": 0.81, "RPBE": 0.29, "PBEsol": 0.78}, "energy per atom over the bulk metal": {"r²SCAN+rVV10": 0.5, "RPBE": 0.43, "PBEsol": 0.46}, "binding per atom, against free atoms": {"r²SCAN+rVV10": 1.19, "RPBE": 0.31, "PBEsol": 1.12}}, "agreement_on_the_sign": {"binding per atom, against lone adatoms": "all 3 methods agree"}, "forms_not_found": {"heaped": "Of the heaped structures that r²SCAN+rVV10 followed, 1 became flat."}, "structures_in_r²SCAN+rVV10": {"surface_cell_ang": [[11.35, 0.0], [0.0, 11.35]], "flat": {"shape": "a line", "raised_atoms": 0, "distances_between_neighbours_ang": [2.43, 2.43], "each_atom's_nearest_in_the_slab_ang": ["C 2.08", "C 2.07", "C 2.08"], "heights_over_the_clean_slab's_highest_atom_but_H_ang": [1.97, 1.98, 1.97], "largest_move_of_a_slab_atom_but_H_ang": 0.09, "bader_charge_e": 0.31, "atoms'_Hirshfeld_moments_muB": [0.0, 0.0, 0.0], "moment_of_the_cell_muB": 0.0, "work_function_eV": 4.02, "binding_within_the_cluster_lifted_off_and_frozen_eV": -0.11, "binding_of_that_frozen_cluster_to_the_slab_eV": 3.67, "distance_to_its_periodic_image_ang": 7.8, "atoms_from_its_middle_ang": ["Zn -1.35 -2.02 0.00", "Zn 0.00 0.00 0.01", "Zn 1.34 2.02 0.00"], "nearest_slab_atoms_ang": ["C 0.00 0.00 -2.06", "C -1.75 -2.62 -1.95", "C 1.75 2.63 -1.95", "Ta -0.50 2.23 -2.12", "Ta 0.50 -2.22 -2.12", "Ta 2.24 0.39 -2.12", "Ta -2.24 -0.38 -2.12"]}}, "lone_adatom": {"binding_against_the_free_atom_eV": {"r²SCAN+rVV10": 0.7, "RPBE": 0.1, "PBEsol": 0.65}, "in_r²SCAN+rVV10": {"each_atom's_nearest_in_the_slab_ang": ["C 2.34"], "heights_over_the_clean_slab's_highest_atom_but_H_ang": [2.12], "largest_move_of_a_slab_atom_but_H_ang": 0.05, "bader_charge_e": -0.03, "atoms'_Hirshfeld_moments_muB": [0.0], "moment_of_the_cell_muB": 0.0, "work_function_eV": 3.87}}, "free_atom's_unpaired_electrons": {"r²SCAN+rVV10": 0.0, "RPBE": 0.0, "PBEsol": 0.0}, "bulk_metal_cohesive_energy_eV": {"r²SCAN+rVV10": 1.69, "RPBE": 0.74, "PBEsol": 1.58}, "clean_slab_in_r²SCAN+rVV10": {"work_function_eV": 3.57}, "other_runs": "Those of the lone adatom, the clean slab and the other references are in this pair's record of two atoms, and each smaller cluster's in its own.", "run_times": ["relaxations with a learned potential, and not DFT, 3 runs (107 atoms): 1 to 10 s each on one shared H100.", "search for a cluster's structures on the learned potential PET-MAD-S v1.6.0 (107 atoms): 710 s on 8 vCPUs (AMD EPYC).", "search for a cluster's structures on the learned potential PET-OMat-S v1.0.0 (107 atoms): 403 s on 8 vCPUs (AMD EPYC).", "r²SCAN+rVV10 points of a first look at a cluster, in the DFT code, 3 runs (107 atoms): 11 to 14 s each on one H100.", "r²SCAN+rVV10 points of a first look at a cluster (first steps chosen on PET-OMat-S v1.0.0, corrected to them), in the DFT code, 5 runs (107 atoms): 18 to 19 s each on one H100.", "r²SCAN+rVV10 points of a first look at a cluster (first steps chosen on PET-MAD-S v1.6.0, corrected to them), in the DFT code (107 atoms): 24 s on one H100.", "r²SCAN+rVV10 points that relax a cluster (first steps chosen on PET-OMat-S v1.0.0, corrected to them), in the DFT code (107 atoms): 21 s on one H100.", "r²SCAN+rVV10 points that relax a cluster, with the search for lower states (first steps chosen on PET-MAD-S v1.6.0, corrected to them), in the DFT code (107 atoms): 57 s on one H100.", "RPBE points that relax a cluster, with the search for lower states (first steps chosen on PET-MAD-S v1.6.0, corrected to them), in the DFT code (107 atoms): 42 s on one H100.", "PBEsol points that relax a cluster, with the search for lower states (first steps chosen on PET-MAD-S v1.6.0, corrected to them), in the DFT code (107 atoms): 41 s on one H100.", "r²SCAN+rVV10 single points of a cluster lifted off its slab, with the search for lower states, in the DFT code (3 atoms): 15 s on one H100."]}